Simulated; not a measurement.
{"series": "Adsorption of compounds of Al on bare α-quartz SiO₂(0001), closed by siloxane bridges", "what_changes": "the ligands", "about": "These values are gathered from the members' own records, and the series may have further members that aren't given here. A pair of members is compared in the methods that have both. The methods disagree on it if two put it in opposite orders, each by more than any stated margin, and it's otherwise too close to tell if one is within that margin. Signs are counted likewise. A percentage is null where the mean size is within the margin. Agreement between methods doesn't show that they're right.", "quantities": [{"quantity": "adsorption energy, in eV", "methods_and_checks": ["Plane-wave PAW DFT, with one adsorbate in a periodic slab's cell. A learned potential proposed the poses, r²SCAN+rVV10 relaxed the best, and the other functionals took its lowest structure, which they relaxed again on metals and left as it was elsewhere, so another form may be lower in them. Each value is for the lowest structure found in which the adsorbate stays whole, counted from the clean slab and the free adsorbate, and is negative for binding. A member that reacted in every start, or in effect in its lowest structure, is missing. Reactions weren't searched for and no barrier was calculated, so a member with no remark on a lower product may be only metastable too. Members can also differ in their cell, as each one's coverage shows, and unlike surfaces in their slab's thickness and in how fully they're ended."], "members": [{"member": "AlCl3", "note": "0.7 per nm²; Al bonded to the surface's O at 2.06 Å; counted from the monomer, though its vapour can be largely dimers; its class is unchecked against measurements", "r²SCAN+rVV10": -0.75, "rev-vdW-DF2": -0.59, "RPBE-D3": -0.56, "HSE06-D3": -0.84, "ωB97M-V": -0.79}, {"member": "AlMe2Cl", "note": "0.7 per nm²; Al bonded to the surface's O at 2.25 Å; counted from the monomer, though its vapour can be largely dimers; its class is unchecked against measurements", "r²SCAN+rVV10": -0.6, "rev-vdW-DF2": -0.48, "RPBE-D3": -0.46, "HSE06-D3": -0.67, "ωB97M-V": -0.65}, {"member": "AlMe3", "note": "0.7 per nm²; Al partly bonded to the surface's O at 2.34 Å; counted from the monomer, though its vapour can be largely dimers; its class is unchecked against measurements", "r²SCAN+rVV10": -0.57, "rev-vdW-DF2": -0.46, "RPBE-D3": -0.45, "HSE06-D3": -0.62, "ωB97M-V": -0.61}, {"member": "AlMe2(OiPr)", "note": "0.7 per nm²; Al bonded to the surface's O at 1.96 Å; counted from the monomer, though its vapour can be largely dimers; its class is unchecked against measurements", "r²SCAN+rVV10": -1.07, "rev-vdW-DF2": -0.88, "RPBE-D3": -0.72, "HSE06-D3": -1.13, "ωB97M-V": -1.15}, {"member": "AlEt3", "note": "0.7 per nm²; no bond to the surface; counted from the monomer, though its vapour can be largely dimers; its class is unchecked against measurements", "r²SCAN+rVV10": -0.68, "rev-vdW-DF2": -0.58, "RPBE-D3": -0.62, "HSE06-D3": -0.79, "ωB97M-V": -0.77}], "agreement": {"margin": 0.05, "all methods": {"on_each_member's_sign": {"agree": 5, "disagree": 0}, "on_each_pair's_order": {"agree": 8, "disagree": 1, "too_close_to_tell": 1}}, "rev-vdW-DF2 against r²SCAN+rVV10": {"on_each_member's_sign": {"agree": 5, "disagree": 0}, "on_each_pair's_order": {"agree": 8, "disagree": 0, "too_close_to_tell": 2}, "mean_difference": 0.136, "mean_absolute_difference_as_percent_of_the_mean_size": 18.5, "mean_absolute_difference_in_changes_between_members_as_percent_of_their_mean_size": 20.0}, "RPBE-D3 against r²SCAN+rVV10": {"on_each_member's_sign": {"agree": 5, "disagree": 0}, "on_each_pair's_order": {"agree": 8, "disagree": 1, "too_close_to_tell": 1}, "mean_difference": 0.172, "mean_absolute_difference_as_percent_of_the_mean_size": 23.4, "mean_absolute_difference_in_changes_between_members_as_percent_of_their_mean_size": 56.5}, "HSE06-D3 against r²SCAN+rVV10": {"on_each_member's_sign": {"agree": 5, "disagree": 0}, "on_each_pair's_order": {"agree": 8, "disagree": 0, "too_close_to_tell": 2}, "mean_difference": -0.076, "mean_absolute_difference_as_percent_of_the_mean_size": 10.4, "mean_absolute_difference_in_changes_between_members_as_percent_of_their_mean_size": 13.0}, "ωB97M-V against r²SCAN+rVV10": {"on_each_member's_sign": {"agree": 5, "disagree": 0}, "on_each_pair's_order": {"agree": 8, "disagree": 0, "too_close_to_tell": 2}, "mean_difference": -0.06, "mean_absolute_difference_as_percent_of_the_mean_size": 8.2, "mean_absolute_difference_in_changes_between_members_as_percent_of_their_mean_size": 12.2}}}]}